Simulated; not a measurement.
{"formula": "RaLa2ZnO5", "space_group": "I4/mcm", "property": "Bader charges", "method": {"name": "r²SCAN, with Bader's analysis of the density", "program": "our DFT code", "known_error": "In our tests on over 100 crystals, our DFT code's and VASP's mean charges of an element differed by 0.01 e in the median, and by about 0.3 e at most, in perchlorates, where our DFT code's match a calculation with all the electrons."}, "notes": ["A Bader charge is not an oxidation state: in a salt it's usually smaller, and in an alloy it also counts how the atoms share the space.", "Our own script averages the atoms' charges, and gives any maximum of the density on a bond between two like atoms of a non-metal or metalloid to those atoms.", "The values leave out spin–orbit coupling.", "The remaining notes are on the crystal's structure and ground state.", "Nearly all the compounds of Ra from which the hull is built are copies of like elements' compounds, so a missing competing phase is likelier than usual.", "The gap in r²SCAN is typically 20 to 30% too narrow, by our tests."], "values": {"mean_charges_e": {"Ra": 1.59, "La": 2.08, "Zn": 1.19, "O": -1.39}, "mean_basin_volumes_Å3": {"Ra": 25.6, "La": 17.7, "Zn": 10.8, "O": 13.9}}, "structure": {"cell": {"a": 6.946, "c": 11.699}, "sites": [["Ra", "4a", 0, 0, 0.25], ["La", "8h", 0.1755, 0.6755, 0], ["Zn", "4b", 0, 0.5, 0.25], ["O", "4c", 0, 0, 0], ["O", "16l", 0.1428, 0.6428, 0.3677]], "relaxed_in": "r²SCAN", "starting_structure": "a guess, made by putting other elements into another crystal's structure, with its cell estimated from like compounds, by learned potentials and a fit to DFT's volumes"}, "ground_state": {"method": "r²SCAN", "program": "our DFT code", "energy_above_hull_meV_per_atom": 0, "magnetic_order": "none"}, "run_times": {"this_property": ["Our DFT code, r²SCAN single point with Bader charges (18 atoms, 128 k-points): 20 s on 4 vCPUs (Intel Xeon)."]}}